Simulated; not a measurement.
{"property": "how strain changes a point defect's energies", "host": "crystalline InGaZnO4 with Ga and Zn ordered", "formula": "InGaZnO4", "defect": "Li on a site of Zn paired with Zn on a site of Ga", "symbol": "Li_Zn–Zn_Ga", "method": "Plane-wave PAW DFT, in a supercell of 168 sites with one k-point away from Γ, Gaussian smearing of 0.01 eV and no symmetry, at 0 K and without vibrations, dispersion or spin–orbit coupling. Each charge starts from its own lowest site, structure and spin, which a search of many sites, rebonded shapes and random moves had found in r²SCAN and HSE06, without strain and with an older build. At the charges 0 and +1 the start is instead a lower state that another HSE06 run had found. HSE06 relaxed the atoms to 0.005 eV/Å without strain, and to 0.01 at each strain of the series. DD-r²SCAN, r²SCAN and HSEsol each moved the atoms again, without strain. Each method has its own lattice and elastic constants, and its cutoff's middle is 510 eV in HSE06, 570 eV in DD-r²SCAN, 570 eV in r²SCAN and 570 eV in HSEsol. DD-r²SCAN is a dielectric-dependent global hybrid on r²SCAN, whose 24.7% of exact exchange is the inverse of r²SCAN's optical permittivity. Each relaxed cell was searched for lower electronic states, with an open shell's net spin held. A strained one starts from the unstrained structure and magnetic order, so another form may come lower under strain. Dipoles come from the stress less the perfect supercell's, averaged over the defect's own symmetry. Charged formation energies have Kumagai and Oba's correction, with r²SCAN's static permittivity and its slope in the strain. Their dipoles take the band edge's own slope, in place of the program's estimated offset.", "known_error": "Against measurements, and as a share of their mean size, HSE06 missed the volumes of 12 dopants in Si, Ge, GaAs and diamond by 20% on average, the pressure shifts of 16 levels in Si, Ge, GaAs and InP by 19%, and the traceless dipoles of 6 defects in Si and diamond by 26%, with every clear sign right. Most of those levels' shifts are largely the band's own. No other host was checked, and so no oxide or nitride.", "definitions": "Strain and stress are positive in tension. The conventional cell's a lies along x and its b in the plane of x and y, and tensors are listed as xx, yy, zz, yz, xz and xy. The elastic dipole is minus the formation energy's slope in the strain, with the atoms' chemical potentials fixed. The relaxation volume is that energy's slope in the pressure, where 1 Å³ is 6.24 meV/GPa. It's the crystal's change of volume at a fixed number of sites. An atom's listed neighbours are only its nearest, and may leave out bonds that are over about a tenth longer. A charged defect's values depend on where its electrons go, and have the Fermi level tied to the valence band's top unless they name the conduction band. Where a strain splits either edge, dipoles and slopes take its mean, while the series takes the highest valence state and the lowest conduction one. Under biaxial strain the crystal is a film on the named plane with a free face, and under uniaxial stress a bar along the named direction with free sides, both by linear elasticity. The values hold only for the printed form and its copies under the host's symmetry. Any form on an unlike site or along an unlike bond wasn't strained, though it can lie close in energy and have slopes of the other sign.", "notes": ["By the search and further runs it can also take the charge -2, at which it wasn't strained.", "All the methods share a supercell and k-point that needn't have the host's symmetry. Where an unpaired electron has nearly equal orbitals to choose from, that can pick one or turn the dipole.", "r²SCAN has no value for the charge +1, since a carrier spread over the supercell.", "In HSE06 a first series tipped the charge +1 into a form that is 0.17 eV lower even without strain, and all its values are for that form.", "At a biaxial strain of -2% in HSE06, the charge 0 may have changed its form, as an atom moved 0.39 Å.", "At a biaxial strain of -1% in HSE06, the charge 0 may have changed its form, as an atom moved 0.34 Å.", "At a biaxial strain of +2% in HSE06, the charge 0 may have changed its form, as an atom moved 0.55 Å and its energy is 37 meV lower than the stresses account for."], "host_crystal": {"space_group": "P2/m", "a_b_c_Å": {"HSE06": [5.751, 3.292, 8.862], "DD-r²SCAN": [5.718, 3.272, 8.774], "r²SCAN": [5.758, 3.296, 8.828], "HSEsol": [5.709, 3.269, 8.758]}, "β_in_HSE06_degrees": 103.1, "volume_per_atom_Å3": {"HSE06": 11.67, "DD-r²SCAN": 11.42, "r²SCAN": 11.65, "HSEsol": 11.37}, "bulk_modulus_GPa": {"HSE06": 171, "DD-r²SCAN": 189, "r²SCAN": 176, "HSEsol": 187}, "elastic_constants_in_HSE06_GPa": {"C11": 278, "C12": 146, "C13": 133, "C15": 8, "C22": 283, "C23": 132, "C25": -10, "C33": 206, "C35": 2, "C44": 73, "C46": -11, "C55": 71, "C66": 66}, "band_gap_eV": {"HSE06": 3.03, "DD-r²SCAN": 4.2, "r²SCAN": 1.79, "HSEsol": 3.04}, "gap_under_pressure_meV_per_GPa": {"HSE06": 23.1, "DD-r²SCAN": 23.0, "r²SCAN": 19.7, "HSEsol": 22.7}, "dipole_to_add_per_unit_charge_for_the_conduction_band_in_HSE06_eV": [6.1, 8.3, 1.0, 0.0, 0.0, 0.0]}, "states": [{"charge": 1, "net_spin_μB": 1, "structure_in_HSE06": {"point_group_within_0.04_Å": "1", "in_words": "One Li has 3 O at 1.91 to 1.93 Å, and lies 0.26 Å from a site of Zn, which in the perfect crystal has 5 neighbours at a mean 2.06 Å. One O has 1 O at 1.31 Å and 1 Ga at 1.94 Å, and lies 0.67 Å from a site of O, which in the perfect crystal has 4 neighbours at a mean 2.00 Å. One O lies between the sites, with 1 O at 1.31 Å and 1 Zn at 2.04 Å. A site of O, which in the perfect crystal has 4 neighbours at a mean 2.00 Å, is empty, with 1 Zn at 2.17 Å, 1 Li at 2.24 Å, 1 Zn at 2.52 Å and 1 Ga at 2.59 Å from its middle. In all, the count of empty sites is 1, and that of guests and atoms off their own sites 4. The host's other largest moves are Ga by 0.60 Å. The largest moments, in μB, are 0.53 on O and 0.39 on O.", "nearest_atoms_Å": ["O -0.58 0.39 1.42", "O -0.07 0.40 0.21", "Li 1.80 -1.50 -0.62", "Zn -1.79 0.36 -0.87", "O 0.62 -2.92 -0.12", "O 1.68 -1.25 -2.52", "O 3.69 -1.31 -0.32", "Ga 1.12 0.36 2.36", "Zn 1.78 2.16 -0.56"]}, "Bader_charges_and_volumes_in_HSE06": "Li +0.90 e and 3.3 Å³; O -0.47 e and 11.6 Å³; O -0.34 e and 12.6 Å³; the perfect host's Ga +1.99 e and 8.0 Å³; the perfect host's In +1.98 e and 11.6 Å³; the perfect host's O -1.33 e and 13.1 Å³; the perfect host's Zn +1.35 e and 9.8 Å³", "elastic_dipole_eV": {"HSE06": [17.9, 6.5, 12.8, 0.6, 3.5, -0.2], "DD-r²SCAN": [17.6, 6.5, 13.2, 0.6, 3.4, -0.3], "HSEsol": [17.3, 6.3, 13.0, 0.6, 3.3, -0.3]}, "relaxation_volume_Å3": {"HSE06": 11.7, "DD-r²SCAN": 10.7, "HSEsol": 10.6}, "relaxation_volume_with_the_Fermi_level_at_the_conduction_band_Å3": {"HSE06": 15.4, "DD-r²SCAN": 14.4, "HSEsol": 14.2}, "slopes_of_the_formation_energy": {"meV_per_%_of_biaxial_strain": {"(0 0 1)": {"HSE06": -81, "DD-r²SCAN": -81, "HSEsol": -79}}, "meV_per_%_of_strain_under_uniaxial_stress": {"[1 0 0]": {"HSE06": -97, "DD-r²SCAN": -96, "HSEsol": -94}}}}, {"charge": 0, "net_spin_μB": 0, "structure_in_HSE06": {"point_group_within_0.1_Å": "1", "in_words": "One Li has 3 O at 1.90 to 1.94 Å, and lies 0.24 Å from a site of Zn, which in the perfect crystal has 5 neighbours at a mean 2.06 Å. One Zn has 4 O at 1.88 to 1.97 Å, and lies 0.51 Å from a site of Ga, which in the perfect crystal has 5 neighbours at a mean 1.96 Å. One O lies between the sites, with 1 O at 1.50 Å, 1 Zn at 1.94 Å and 1 Ga at 2.01 Å. A site of O, which in the perfect crystal has 4 neighbours at a mean 2.00 Å, is empty, with 1 Zn at 2.13 Å, 1 Li at 2.21 Å, 1 Zn at 2.34 Å and 1 Ga at 2.40 Å from its middle. The host's other largest moves are Ga by 0.32 Å.", "nearest_atoms_Å": ["Li 1.61 -1.40 -0.32", "Zn -1.77 0.46 -0.52", "O -0.32 0.48 0.77", "O -1.15 0.49 2.01", "O -1.40 0.46 -2.36", "O 0.46 -2.85 0.14", "O 1.52 -1.16 -2.23", "O 3.52 -1.20 -0.03", "O -2.40 -1.29 0.10", "O -2.41 2.22 0.10", "Ga 0.74 0.45 2.48", "Zn 1.57 2.26 -0.24"]}, "Bader_charges_and_volumes_in_HSE06": "Li +0.90 e and 3.4 Å³; Zn +1.33 e and 10.4 Å³; O -0.72 e and 13.2 Å³", "elastic_dipole_eV": {"HSE06": [11.2, 4.6, 5.4, 0.7, 4.1, -0.5], "DD-r²SCAN": [10.1, 3.8, 5.1, 0.9, 4.7, -0.7], "r²SCAN": [9.6, 3.4, 4.6, 0.8, 4.4, -0.6], "HSEsol": [10.6, 4.1, 5.4, 0.8, 4.2, -0.6]}, "relaxation_volume_Å3": {"HSE06": 6.1, "DD-r²SCAN": 5.1, "r²SCAN": 5.1, "HSEsol": 5.5}, "slopes_of_the_formation_energy": {"meV_per_%_of_biaxial_strain": {"(0 0 1)": {"HSE06": -91, "DD-r²SCAN": -80, "r²SCAN": -77, "HSEsol": -84}}, "meV_per_%_of_strain_under_uniaxial_stress": {"[1 0 0]": {"HSE06": -68, "DD-r²SCAN": -61, "r²SCAN": -60, "HSEsol": -64}}}}, {"charge": -1, "net_spin_μB": 1, "structure_in_HSE06": {"point_group_within_0.04_Å": "1", "in_words": "One Li has 4 O at 1.95 to 1.99 Å, and lies on a site of Zn, which in the perfect crystal has 5 neighbours at a mean 2.06 Å. One Zn has 4 O at 1.98 to 2.02 Å and 1 O at 2.25 Å, and lies on a site of Ga, which in the perfect crystal has 5 neighbours at a mean 1.96 Å. The largest moments, in μB, are 0.82 on O.", "nearest_atoms_Å": ["Li 1.49 -0.86 -0.04", "Zn -1.49 0.86 0.04", "O 1.48 -0.77 -1.99", "O 0.52 0.82 0.13", "O 0.41 -2.43 0.44", "O 3.45 -0.78 0.29", "O -2.39 -0.87 0.36", "O -2.38 2.61 0.36", "O -1.43 0.87 -1.97", "O -1.30 0.88 2.28"]}, "Bader_charges_and_volumes_in_HSE06": "Li +0.90 e and 3.0 Å³; Zn +1.36 e and 9.8 Å³", "elastic_dipole_eV": {"HSE06": [2.0, 3.0, 0.8, 0.0, 0.9, 0.0], "DD-r²SCAN": [1.9, 2.9, 0.8, -0.1, 1.0, -0.1], "r²SCAN": [0.7, 1.5, -0.9, -0.1, 1.5, -0.1], "HSEsol": [1.6, 2.4, 0.1, -0.1, 1.1, -0.1]}, "relaxation_volume_Å3": {"HSE06": 1.5, "DD-r²SCAN": 1.3, "r²SCAN": 0.1, "HSEsol": 0.9}, "relaxation_volume_with_the_Fermi_level_at_the_conduction_band_Å3": {"HSE06": -2.2, "DD-r²SCAN": -2.4, "r²SCAN": -3.0, "HSEsol": -2.7}, "slopes_of_the_formation_energy": {"meV_per_%_of_biaxial_strain": {"(0 0 1)": {"HSE06": -40, "DD-r²SCAN": -39, "r²SCAN": -35, "HSEsol": -39}}, "meV_per_%_of_strain_under_uniaxial_stress": {"[1 0 0]": {"HSE06": -6, "DD-r²SCAN": -5, "r²SCAN": -4, "HSEsol": -5}}}}], "levels": [{"transition": "(+1/0)", "above_the_valence_band_eV": {"HSE06": 0.62, "DD-r²SCAN": 1.02, "HSEsol": 0.5}, "growth_of_its_distance_from_the_valence_band_meV_per_GPa": {"HSE06": -35, "DD-r²SCAN": -35, "HSEsol": -32}, "growth_of_its_distance_from_the_conduction_band_meV_per_GPa": {"HSE06": 58, "DD-r²SCAN": 58, "HSEsol": 55}}, {"transition": "(0/-1)", "notes": ["In r²SCAN it lies outside the gap."], "above_the_valence_band_eV": {"HSE06": 0.69, "DD-r²SCAN": 0.92, "r²SCAN": -0.42, "HSEsol": 0.74}, "growth_of_its_distance_from_the_valence_band_meV_per_GPa": {"HSE06": -29, "DD-r²SCAN": -24, "r²SCAN": -31, "HSEsol": -28}, "growth_of_its_distance_from_the_conduction_band_meV_per_GPa": {"HSE06": 52, "DD-r²SCAN": 47, "r²SCAN": 51, "HSEsol": 51}}], "agreement_of_the_methods": "Each of the defect's volumes and slopes has 3 to 4 methods. Of the 14 that aren't close to zero, they agree on every sign, and their range is a median 11% of the largest size. They agree on the order of the charges' volumes.", "series_in_HSE06": {"hydrostatic_pressure": {"volume_change_%": [-1.5, 0.0, 1.5], "pressure_GPa": [2.68, 0.0, -2.45], "band_gap_eV": [3.092, 3.032, 2.974], "charge_+1": {"change_in_formation_energy_meV": [179, 0, -192], "the_same_at_the_conduction_band_meV": [239, 0, -251], "mean_distance_from_Li_to_its_3_nearest_O_Å": [1.905, 1.918, 1.931]}, "charge_0": {"change_in_formation_energy_meV": [86, 0, -108], "mean_distance_from_Li_to_its_3_nearest_O_Å": [1.927, 1.925, 1.934], "mean_distance_from_Zn_to_its_4_nearest_O_Å": [1.929, 1.938, 1.948]}, "charge_-1": {"change_in_formation_energy_meV": [17, 0, -31], "mean_distance_from_Li_to_its_4_nearest_O_Å": [1.944, 1.964, 1.984], "mean_distance_from_Zn_to_its_4_nearest_O_Å": [1.99, 2.0, 2.01]}, "(+1/0)_above_the_valence_band_eV": [0.527, 0.621, 0.705], "(0/-1)_above_the_valence_band_eV": [0.626, 0.695, 0.772]}, "biaxial_strain_on_(0 0 1)": {"strain_%": [-2.0, -1.0, 0.0, 1.0, 2.0], "stress_GPa": [-5.47, -2.64, 0.0, 2.47, 4.77], "volume_change_per_unit_strain": 0.71, "band_gap_eV": [3.303, 3.166, 3.032, 2.904, 2.783], "rise_of_the_valence_top_beyond_its_mean_slope_meV": [0, 0, 0, -1, -5], "charge_+1": {"change_in_formation_energy_meV": [150, 81, 0, -85, -172], "the_same_at_the_conduction_band_meV": [421, 215, 0, -213, -422], "mean_distance_from_Li_to_its_3_nearest_O_Å": [1.885, 1.902, 1.918, 1.934, 1.951]}, "charge_0": {"change_in_formation_energy_meV": [126, 78, 0, -94, -258], "mean_distance_from_Li_to_its_3_nearest_O_Å": [1.919, 1.929, 1.925, 1.937, 1.948], "mean_distance_from_Zn_to_its_4_nearest_O_Å": [1.933, 1.936, 1.938, 1.941, 1.957]}, "charge_-1": {"change_in_formation_energy_meV": [84, 42, 0, -40, -76], "mean_distance_from_Li_to_its_4_nearest_O_Å": [1.928, 1.946, 1.964, 1.981, 1.999], "mean_distance_from_Zn_to_its_4_nearest_O_Å": [1.979, 1.989, 2.0, 2.011, 2.023]}, "(+1/0)_above_the_valence_band_eV": [0.596, 0.617, 0.621, 0.612, 0.535], "(0/-1)_above_the_valence_band_eV": [0.654, 0.659, 0.695, 0.749, 0.876]}, "uniaxial_stress_along_[1 0 0]": {"strain_%": [-1.0, 0.0, 1.0], "stress_GPa": [-1.73, 0.0, 1.7], "volume_change_per_unit_strain": 0.24, "band_gap_eV": [3.063, 3.032, 3.002], "charge_+1": {"change_in_formation_energy_meV": [96, 0, -101], "the_same_at_the_conduction_band_meV": [126, 0, -131], "mean_distance_from_Li_to_its_3_nearest_O_Å": [1.91, 1.918, 1.926]}, "charge_0": {"change_in_formation_energy_meV": [64, 0, -70], "mean_distance_from_Li_to_its_3_nearest_O_Å": [1.921, 1.925, 1.93], "mean_distance_from_Zn_to_its_4_nearest_O_Å": [1.938, 1.938, 1.938]}, "charge_-1": {"change_in_formation_energy_meV": [6, 0, -7], "mean_distance_from_Li_to_its_4_nearest_O_Å": [1.956, 1.964, 1.971], "mean_distance_from_Zn_to_its_4_nearest_O_Å": [1.998, 2.0, 2.003]}, "(+1/0)_above_the_valence_band_eV": [0.589, 0.621, 0.651], "(0/-1)_above_the_valence_band_eV": [0.636, 0.695, 0.758]}}, "run_times": ["HSE06 relaxation and search for lower states of the perfect supercell, in the DFT code (168 atoms): 39 s on one H100.", "HSE06 relaxation and search for lower states, in the DFT code, 4 runs (168 atoms): 42 to 47 s each on one H100.", "HSE06 relaxations and searches for lower states under strain of the perfect supercell, in the DFT code, 3 runs (168 atoms): 62 to 110 s each on one H200.", "HSE06 relaxations and searches for lower states under strain, in the DFT code, 3 runs (168 atoms): 252 to 335 s each on one H100.", "HSE06 relaxation and search for lower states, in the DFT code (168 atoms): 39 s on one H200.", "HSE06 relaxations and searches for lower states under strain, in the DFT code (168 atoms): 258 s on one H200.", "DD-r²SCAN relaxation and search for lower states of the perfect supercell, in the DFT code (168 atoms): 48 s on one H200.", "DD-r²SCAN relaxation and search for lower states, in the DFT code, 2 runs (168 atoms): 49 to 59 s each on one H100.", "DD-r²SCAN relaxation and search for lower states, in the DFT code (168 atoms): 59 s on one H200.", "r²SCAN relaxation and search for lower states of the perfect supercell, in the DFT code (168 atoms): 88 s on 16 vCPUs (AMD EPYC).", "r²SCAN relaxation and search for lower states, in the DFT code, 3 runs (168 atoms): 105 to 534 s each on 16 vCPUs (AMD EPYC, Intel Xeon 6975P-C).", "HSEsol relaxation and search for lower states of the perfect supercell, in the DFT code (168 atoms): 53 s on one H200.", "HSEsol relaxation and search for lower states, in the DFT code, 2 runs (168 atoms): 45 to 57 s each on one H100.", "HSEsol relaxation and search for lower states, in the DFT code (168 atoms): 53 s on one H200."]}